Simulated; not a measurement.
{"formula": "CrBrF6", "space_group": "P2_1", "property": "a calculation that gave no result", "of": {"calculation": "magnetocrystalline anisotropy", "settings": {"functional": "r2SCAN", "self-consistent": false}}, "method": {"name": "magnetocrystalline anisotropy, for the crystal as relaxed in r²SCAN+rVV10", "program": "dft"}, "notes": ["The remaining notes are on the crystal's structure and ground state.", "Without a U, the gap in r²SCAN+rVV10 of a compound with moments on an open d shell can be several times too narrow.", "r²SCAN+rVV10 can choose the wrong magnetic order, or give one to a crystal that really has none."], "caution": "The crystal's structure or ground state is in some doubt; see the notes after the results.", "structure": {"cell": {"a": 4.646, "b": 4.622, "c": 10.786, "beta": 96.26}, "sites": [["Cr", "2a", 0.2325, 0, 0.4365], ["Br", "2a", 0.2382, 0.5394, 0.1845], ["F", "2a", -0.012, 0.2851, 0.6901], ["F", "2a", 0.1203, 0.809, 0.0739], ["F", "2a", 0.0656, 0.7819, 0.5624], ["F", "2a", 0.4249, 0.3572, 0.0735], ["F", "2a", 0.3968, 0.2001, 0.3083], ["F", "2a", 0.4653, 0.2194, 0.5608]], "relaxed_in": "r²SCAN+rVV10", "starting_structure": "a guess, made by putting other elements into another crystal's structure, and relaxing or resizing it with learned potentials"}, "ground_state": {"method": "r²SCAN+rVV10", "program": "dft", "energy_above_hull_meV_per_atom": 20, "magnetic_order": "antiferromagnetic"}, "notes_on_the_results": {"notes": ["The anisotropy is not settled, since second variation comes out unstable, and self-consistent runs alone aren't made for an order of so low a symmetry. The finest k-mesh has 50 points, with a smearing of 0.05 eV. An unstable response may be the method's fault, or the calculated collinear order may be no minimum.", "The remaining notes are on the crystal's structure and ground state.", "The crystal's relaxation moved far from the starting structure."]}, "run_times": {"this_calculation": ["r²SCAN single point with force-theorem magnetic anisotropy, stopped by an error, 3 runs (16 atoms, 50 k-points, spin-polarised): 74 s to 2.1 min each on 16 vCPUs (Intel Xeon), summing to 4.6 min.", "r²SCAN single point (16 atoms, 50 k-points, spin-polarised): 29 s on 16 vCPUs (Intel Xeon).", "pymatgen, Ewald sums of magnetic dipoles: 1 s on 4 vCPUs (AMD EPYC).", "Together these used 81 vCPU-minutes."]}}